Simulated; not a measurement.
{"series": "Pairs of Sc on a site of Hf with a defect on a site of O in polar orthorhombic HfO2, at the charge -1", "what_changes": "the partner", "about": "These values are gathered from the members' own records, and the series may have further members that aren't given here. A pair of members is compared in the methods that have both. The methods disagree on it if two put it in opposite orders, each by more than any stated margin, and it's otherwise too close to tell if one is within that margin. Signs are counted likewise. A percentage is null where the mean size is within the margin. Agreement between methods doesn't show that they're right.", "quantities": [{"quantity": "the relaxation volume with the Fermi level tied to the valence band's edge, in Å³", "methods_and_checks": ["Plane-wave PAW DFT, from supercells' stresses, with each method on its own lattice. Against measurements, and as a share of their mean size, HSE06 missed the volumes of 12 dopants in Si, Ge, GaAs and diamond by 20% on average, the pressure shifts of 16 levels in Si, Ge, GaAs and InP by 19%, and the traceless dipoles of 6 defects in Si and diamond by 26%, with every clear sign right. Most of those levels' shifts are largely the band's own. No other host was checked, and so no oxide or nitride."], "members": [{"member": "C on a site of O", "HSE06": 6.9, "DD-r²SCAN": 6.9, "r²SCAN": 7.1}, {"member": "a vacancy of O", "HSE06": -1.5, "DD-r²SCAN": -1.2, "r²SCAN": -1.5}], "agreement": {"margin": 0.7, "all methods": {"on_each_member's_sign": {"agree": 2, "disagree": 0}, "on_each_pair's_order": {"agree": 1, "disagree": 0}}, "DD-r²SCAN against HSE06": {"on_each_member's_sign": {"agree": 2, "disagree": 0}, "on_each_pair's_order": {"agree": 1, "disagree": 0}, "mean_difference": 0.15, "mean_absolute_difference_as_percent_of_the_mean_size": 3.6, "mean_absolute_difference_in_changes_between_members_as_percent_of_their_mean_size": 3.6}, "r²SCAN against HSE06": {"on_each_member's_sign": {"agree": 2, "disagree": 0}, "on_each_pair's_order": {"agree": 1, "disagree": 0}, "mean_difference": 0.1, "mean_absolute_difference_as_percent_of_the_mean_size": 2.4, "mean_absolute_difference_in_changes_between_members_as_percent_of_their_mean_size": 2.4}}}]}